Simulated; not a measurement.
{"formula": "BaVNiP2", "space_group": "I-4m2", "property": "magnetic ground state among collinear orders", "method": {"name": "r²SCAN", "program": "dft", "known_error": "On metals of V to Ni other than oxides and halides in our tests, it told rightly whether a magnet has a net moment or is an antiferromagnet in 82 of 96, made strong magnets' net moments 14% too large on average, and gave moments to 13 of 22 that have no magnetic order. Its competing phases and elements may have used any of our builds. Put on one zero, their energies agreed within 0.13 meV per atom in nine of ten, but about one magnetic run in fifty ended in another state."}, "notes": ["The moments are spins alone, and a site's is that within a sphere whose radius is about 0.4 of its atom's shortest bond.", "The polarisation is averaged over about 0.1 eV.", "Moments that are too large can reverse the polarisation's sign, as they do in iron.", "In our tests r²SCAN made most magnetic metals' net moments too large, a few by over half. A weak moment can be several times too large, and even a large one may not be real."], "caution": "Some of these results are doubtful; see the notes after them.", "values": {"magnetic_order": "ferromagnetic", "kind_of_order_is_decided_in_this_method": true, "net_moment_μB_per_formula_unit": 1.04, "magnetisation_T": 0.12, "site_moments_μB": {"V": 1.18, "Ni": -0.22, "P": -0.07}, "spin_polarisation_at_fermi_level_percent": 52, "list_of_orders": [{"order": "parallel spins", "energy_meV_per_magnetic_atom": 0}, {"order": "spins opposed in none of the V–V pairs at 3.90 Å and all at 6.96 Å", "energy_meV_per_magnetic_atom": 10.5}, {"order": "spins opposed in 1/4 of the V–V pairs at 3.90 Å and 1/4 at 6.96 Å", "energy_meV_per_magnetic_atom": 62}, {"order": "spins opposed in half of the V–V pairs at 3.90 Å and half at 6.96 Å (0.9 μB on V)", "energy_meV_per_magnetic_atom": 129}]}, "structure": {"cell": {"a": 3.904, "c": 12.783}, "sites": [["Ba", "2a", 0, 0, 0], ["V", "2c", 0, 0.5, 0.25], ["Ni", "2d", 0, 0.5, 0.75], ["P", "4e", 0, 0, 0.347]], "relaxed_in": "r²SCAN", "starting_structure": "a guess, made by putting other elements into another crystal's structure, and relaxing or resizing it with learned potentials"}, "ground_state": {"method": "r²SCAN", "program": "dft", "energy_above_hull_meV_per_atom": 0}, "notes_on_the_results": {"notes": ["By their coarse meshes of k-points, the list's energies can be several meV off.", "This is the lowest state found from six collinear starts. The list's distances and energies, per V, are from rougher runs with fewer k-points, on the structure relaxed from parallel spins. With the two compared states relaxed and with the full k-points, the best other state lies 10.5 meV per V higher. The list leaves out the state without moments, which lies at +207.", "The minority spin has a gap of 0.16 eV, with the Fermi level within 0.05 eV of its lower edge."]}}